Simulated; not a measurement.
{"material": "P-4m2 InGaSb₂(100) [zincblende (110)] on C2/c SrAl₄O₇(001)", "family": "junctions of semiconductors and insulators", "design": {"substrate": "SrAl4O7", "film": "InGaSb2", "fit": 1}, "method": "One abrupt interface between two stoichiometric slabs in vacuum, at 0 K, with the film strained to the substrate. Indices are on the axes of each space group's standard setting. Each crystal was relaxed beforehand in r²SCAN+rVV10 in VASP. The learned potential PET-MAD ranked its faces and endings, and with D3 chose the arrangement, and but for magnetic metals and some other magnets set the film's thinning and inner displacements and each slab's far face, which DFT holds as they are. r²SCAN+rVV10 in our DFT code (PAW, 480 eV, dipole correction) relaxed up to 6 Å on each side of the interface, and the same atoms of each slab alone, for up to three pairs of endings. The values are those of the pair with the highest work of separation less the cost of its two cuts, which is the potential's less what the bare slabs gain in DFT. Band edges are those of the unstrained bulk crystals in HSE06, plus any spin–orbit shift from r²SCAN in VASP, lined up by the atoms' potentials in each slab's middle, and followed to the interface along any field there.", "check_against_measurements": {"summary": "The valence offsets were compared with published measurements on 103 pairs, whatever face was measured, and the conduction offsets on 40, many of them derived from measured gaps. They were 0.91 and 0.93 eV off (root mean square). Half of the valence offsets were within 0.38 eV, but 19 missed by over 1 eV, and the worst by 3.9 eV. Sorted afterwards, those with a face that is said to be made neutral by a partly filled plane, or with a warning of a field, did no better than predicting no change, and those with a gap of over 6 eV were about 1.2 eV off. The work and the dipole are unchecked. About a fifth of the library was added after this comparison: most of its magnets, ordered alloys and semimetals, every crystal of over 24 atoms, and those with Pr, Nd or a noble gas.", "properties": {"valence offset": {"bar": "missed, with a mean error in a change of 0.92 eV, against a bar of 0.35 and 1.76 for predicting no change", "least_change_taken_as_resolved": "0.95 eV"}, "conduction offset": {"bar": "missed, with a mean error in a change of 0.70 eV, against a bar of 0.35 and 1.42 for predicting no change", "least_change_taken_as_resolved": "0.95 eV"}}}, "warnings": ["Under this face, InGaSb₂'s ordered cell has planes with unlike shares of In and Ga, where a random alloy's are alike. So its bare levels and the values belong to this ordering and ending, and needn't be the alloy's.", "InGaSb₂ is a small ordered cell, which stands for a crystal whose mixed atoms are usually disordered. Its gap and band edges may differ from a random one's by a few tenths of an eV.", "Nothing tests how far the two crystals would react in time, or whether this interface could be grown. Other faces, endings or oxygen contents can give very different values."], "caution": "Some of these results are doubtful; see the notes after them.", "substrate": {"formula": "SrAl4O7", "space_group": "C2/c", "lattice_lengths_A": [13.008, 9.011, 5.534], "face": "(001)", "cells_in_the_ending": 1, "outer_planes_before_relaxing": "O₂, AlO at 0.7 Å, SrAl₂O at 1.1 Å, AlO at 1.4 Å", "on_the_relaxed_bare_face": "each element's outermost atom lies at a depth of 0.0 Å for O, 0.6 Å for Sr and 0.7 Å for Al", "hse06_gap_eV": 5.59, "r2scan_rvv10_gap_without_spin_orbit_coupling_eV": 4.42, "spin_orbit_coupling_included": true, "bare_ionisation_energy_eV": 7.28, "bare_electron_affinity_eV": 1.69}, "film": {"formula": "InGaSb2", "space_group": "P-4m2", "lattice_lengths_A": [4.445, 4.445, 6.388], "face": "(100)", "cells_in_the_ending": 1, "outer_planes_before_relaxing": "InSb, GaSb at 2.2 Å", "on_the_relaxed_bare_face": "each element's outermost atom lies at a depth of 0.0 Å for Sb, 0.7 Å for In and 2.3 Å for Ga", "note": "The lattice lengths are the unstrained crystal's, and the bare levels the strained film's.", "hse06_gap_eV": 0.11, "r2scan_rvv10_gap_without_spin_orbit_coupling_eV": 0.06, "spin_orbit_coupling_included": true, "bare_ionisation_energy_eV": 4.5, "bare_electron_affinity_eV": 4.39}, "fit": "2 cells of InGaSb₂(100) on 1 of SrAl₄O₇(001), with [01-1] along [1-10], in 58.6 Å² and 124 atoms; the film is strained by +1.8% and +1.4% in the plane and −1.0% along its normal", "values": {"valence_offset_eV": 3.23, "conduction_offset_eV": -2.25, "work_of_separation_J_per_m2": 0.89, "shortest_distance_across_A": 2.16, "interface_dipole_eV": 0.45, "alignment": "straddling (type I), with the lower conduction edge in InGaSb₂ and the higher valence edge in InGaSb₂"}, "standard_errors": {"work_of_separation_J_per_m2": 0.02, "valence_offset_eV": 0.71, "conduction_offset_eV": 0.71, "interface_dipole_eV": 0.77, "shortest_distance_across_A": 0.14}, "definitions": {"valence_offset_eV": "The film's valence edge less the substrate's.", "conduction_offset_eV": "The film's conduction edge less the substrate's.", "work_of_separation_J_per_m2": "The energy to part the interface into two relaxed slabs, with the film still strained.", "shortest_distance_across_A": "The shortest distance between an atom of the substrate and one of the film.", "interface_dipole_eV": "How far joining raises the film's levels against the substrate's, from where a common vacuum level puts them.", "standard_errors": "Rough allowances for tied endings, a field in a slab, charge in r²SCAN's bands or a semimetal's gap on the k-mesh. They aren't statistical, and leave out the method's own error."}, "search": ["the learned potential PET-MAD, with D3's dispersion, relaxed 32 placings of 2 pairs of endings, and has a work of separation of 0.90 J/m² for this one", "SrAl₄O₇ ends, before relaxing and in one cell of its face, in O₂, AlO at 0.7 Å, SrAl₂O at 1.1 Å, AlO at 1.4 Å", "InGaSb₂ ends, before relaxing and in one cell of its face, in InSb, GaSb at 2.2 Å", "InGaSb₂'s indices are on its ordered cell's axes, and its (100) is the (110) face of its parent zincblende"], "other_endings": ["in the same DFT with InGaSb₂ ending in GaSb, InSb at 2.2 Å, which ranks 0.04 J/m² behind: valence offset +4.64 eV, conduction offset −0.84 eV, dipole +1.98 eV and work of separation 0.85 J/m², with a bare ionisation energy of 4.62 eV for InGaSb₂ and Ga–O nearest across (its joined cell's furthest atom, of Al, moved 0.69 Å; less sure, for states deep in a bare slab's gap)", "another pair of endings ties with the first, in this ranking or in the potential's alone, so its values could have come first"], "bonding": "shortest distance across 2.16 Å (In–O, the film's atom first); contacts within 1.17 times their covalent radii and 0.7 Å of both atoms' shortest: In–O 3.4 per nm² at 2.16–2.25 Å, Sb–Al 3.4 per nm² at 2.65–2.69 Å", "structure": {"cell_A": [[7.912, 0.0, 0.0], [2.78, 7.408, 0.0], [0.0, 0.0, 53.76]], "symbols": "O O O Al Al Sr O Al Al O O O O O O Al Al Sr O Al Al O O O O O O Al Al Sr O Al Al O O O O O O Al Al Sr O Al Al O O O O O O Al Al Sr O Al Al O O O O O O Al Al Sr O Al Al O O O O O O Al Al Sr O Al Al O O O Ga Sb In Sb Ga Sb In Sb Ga Sb In Sb Ga Sb In Sb Ga Sb In Sb Ga Sb In Sb Ga Sb In Sb Ga Sb In Sb Ga Sb In Sb Ga Sb In Sb", "substrate_atoms": 84, "positions_from_the_learned_potential_A": [[5.51, 3.32, 7.18], [0.53, 1.31, 7.34], [4.46, 6.04, 7.69], [1.6, 2.3, 8.13], [8.68, 5.45, 8.6], [5.15, 1.32, 7.95], [9.41, 6.73, 7.77], [3.2, 7.11, 7.98], [5.34, 4.66, 8.2], [1.52, 3.93, 8.54], [6.95, 5.38, 8.83], [2.77, 1.57, 9.18], [4.82, 4.06, 9.83], [3.34, 7.3, 9.88], [6.14, 1.51, 10.28], [2.12, 0.54, 10.47], [7.03, 5.62, 10.6], [2.61, 3.8, 10.78], [8.83, 5.98, 10.43], [6.98, 0.09, 10.78], [5.64, 3.02, 10.95], [6.07, 6.9, 11.18], [6.92, 4.13, 11.55], [1.73, 1.63, 11.8], [4.56, 2.73, 12.3], [7.34, 0.22, 12.57], [2.95, 4.88, 12.95], [0.64, 1.4, 13.15], [7.2, 4.34, 13.31], [3.81, 0.55, 13.38], [8.05, 5.86, 13.38], [9.77, 6.11, 13.46], [4.13, 3.82, 13.62], [7.98, 2.88, 13.82], [5.67, 4.54, 14.2], [1.51, 0.62, 14.46], [3.53, 2.87, 14.96], [10.07, 6.36, 15.23], [4.98, 0.61, 15.61], [3.69, 7.08, 15.8], [5.96, 4.78, 15.96], [1.23, 2.94, 16.04], [7.68, 5.04, 16.04], [8.53, 6.56, 16.12], [4.39, 2.09, 16.28], [4.87, 6.02, 16.47], [5.61, 3.27, 16.86], [0.48, 0.76, 17.12], [3.3, 1.86, 17.62], [8.86, 6.75, 17.88], [1.69, 4.01, 18.27], [7.3, 0.53, 18.46], [5.94, 3.46, 18.62], [5.33, 7.09, 18.7], [6.79, 4.98, 18.7], [8.51, 5.24, 18.78], [2.87, 2.94, 18.94], [6.72, 2.01, 19.13], [4.41, 3.67, 19.52], [3.03, 7.17, 19.79], [2.28, 2.01, 20.29], [8.82, 5.5, 20.55], [6.47, 7.11, 20.95], [2.42, 6.24, 21.14], [4.71, 3.91, 21.27], [7.85, 2.07, 21.35], [6.43, 4.18, 21.36], [7.29, 5.69, 21.46], [3.16, 1.22, 21.59], [3.63, 5.17, 21.77], [4.43, 2.35, 22.13], [9.88, 7.34, 22.44], [2.06, 1.01, 22.95], [7.64, 5.86, 23.23], [8.21, 3.06, 23.66], [8.91, 6.99, 23.87], [4.64, 2.59, 23.92], [4.22, 6.15, 23.93], [5.55, 4.05, 24.02], [7.22, 4.37, 24.16], [1.7, 2.21, 24.16], [5.26, 1.03, 24.54], [3.1, 3.2, 24.51], [9.97, 6.09, 24.94], [5.62, 4.02, 45.74], [5.93, 1.49, 46.58], [4.64, 0.6, 44.2], [7.28, 5.17, 44.05], [5.96, 4.27, 41.9], [6.02, 1.56, 41.9], [4.57, 0.56, 39.7], [7.23, 5.14, 39.7], [5.96, 4.27, 37.5], [6.02, 1.56, 37.5], [4.57, 0.56, 35.3], [7.23, 5.14, 35.3], [5.96, 4.27, 33.1], [6.02, 1.56, 33.1], [4.58, 0.57, 30.88], [7.26, 5.15, 30.95], [6.0, 4.26, 28.78], [6.06, 1.59, 28.69], [4.49, 0.57, 26.59], [7.33, 5.18, 26.72], [0.27, 0.31, 45.74], [3.36, 5.19, 46.58], [2.07, 4.3, 44.2], [1.94, 1.47, 44.05], [0.62, 0.56, 41.9], [3.45, 5.27, 41.9], [2.0, 4.26, 39.7], [1.88, 1.43, 39.7], [0.62, 0.56, 37.5], [3.45, 5.27, 37.5], [2.0, 4.26, 35.3], [1.88, 1.43, 35.3], [0.62, 0.56, 33.1], [3.45, 5.27, 33.1], [2.04, 4.27, 30.85], [1.89, 1.44, 30.94], [0.61, 0.55, 28.78], [3.53, 5.29, 28.67], [2.11, 4.49, 26.38], [1.87, 1.55, 26.72]], "relaxed_positions_A": [[5.51, 3.32, 7.18], [0.53, 1.31, 7.34], [4.46, 6.04, 7.69], [1.6, 2.3, 8.13], [8.68, 5.45, 8.6], [5.15, 1.32, 7.95], [9.41, 6.73, 7.77], [3.2, 7.11, 7.98], [5.34, 4.66, 8.2], [1.52, 3.93, 8.54], [6.95, 5.38, 8.83], [2.77, 1.57, 9.18], [4.82, 4.06, 9.83], [3.34, 7.3, 9.88], [6.14, 1.51, 10.28], [2.12, 0.54, 10.47], [7.03, 5.62, 10.6], [2.61, 3.8, 10.78], [8.83, 5.98, 10.43], [6.98, 0.09, 10.78], [5.64, 3.02, 10.95], [6.07, 6.9, 11.18], [6.92, 4.13, 11.55], [1.73, 1.63, 11.8], [4.56, 2.73, 12.3], [7.34, 0.22, 12.57], [2.95, 4.88, 12.95], [0.64, 1.4, 13.15], [7.2, 4.34, 13.31], [3.81, 0.55, 13.38], [8.05, 5.86, 13.38], [9.77, 6.11, 13.46], [4.13, 3.82, 13.62], [7.98, 2.88, 13.82], [5.67, 4.54, 14.2], [1.51, 0.62, 14.46], [3.53, 2.87, 14.96], [10.07, 6.36, 15.23], [4.98, 0.61, 15.61], [3.69, 7.08, 15.8], [5.96, 4.78, 15.96], [1.23, 2.94, 16.04], [7.68, 5.04, 16.04], [8.53, 6.56, 16.12], [4.39, 2.09, 16.28], [4.87, 6.02, 16.47], [5.61, 3.27, 16.86], [0.48, 0.76, 17.12], [3.3, 1.86, 17.62], [8.86, 6.75, 17.88], [1.69, 4.01, 18.27], [7.3, 0.53, 18.46], [5.94, 3.46, 18.62], [5.33, 7.09, 18.7], [6.79, 4.98, 18.7], [8.51, 5.24, 18.78], [2.87, 2.94, 18.94], [6.72, 2.01, 19.13], [4.41, 3.67, 19.52], [3.03, 7.17, 19.79], [2.28, 2.0, 20.28], [8.81, 5.49, 20.55], [6.47, 7.11, 20.94], [2.42, 6.24, 21.14], [4.71, 3.91, 21.28], [7.85, 2.07, 21.36], [6.43, 4.18, 21.36], [7.29, 5.69, 21.47], [3.16, 1.21, 21.58], [3.64, 5.17, 21.77], [4.43, 2.35, 22.13], [9.87, 7.34, 22.44], [2.06, 1.01, 22.94], [7.63, 5.85, 23.23], [8.21, 3.06, 23.66], [8.9, 7.0, 23.87], [4.63, 2.59, 23.92], [4.21, 6.16, 23.95], [5.54, 4.05, 24.02], [7.21, 4.38, 24.16], [1.7, 2.21, 24.17], [5.24, 1.03, 24.54], [3.09, 3.2, 24.5], [9.96, 6.1, 24.95], [5.64, 4.01, 45.73], [5.94, 1.48, 46.57], [4.65, 0.59, 44.19], [7.3, 5.16, 44.04], [5.98, 4.26, 41.89], [6.04, 1.56, 41.89], [4.59, 0.55, 39.69], [7.24, 5.13, 39.69], [5.98, 4.26, 37.49], [6.04, 1.56, 37.49], [4.59, 0.55, 35.29], [7.24, 5.13, 35.29], [5.98, 4.26, 33.09], [6.04, 1.56, 33.09], [4.6, 0.57, 30.86], [7.27, 5.15, 30.94], [6.02, 4.26, 28.8], [6.08, 1.58, 28.68], [4.49, 0.57, 26.61], [7.33, 5.18, 26.73], [0.29, 0.31, 45.73], [3.38, 5.19, 46.57], [2.09, 4.29, 44.19], [1.95, 1.46, 44.04], [0.64, 0.56, 41.89], [3.47, 5.26, 41.89], [2.02, 4.26, 39.69], [1.9, 1.43, 39.69], [0.64, 0.56, 37.49], [3.47, 5.26, 37.49], [2.02, 4.26, 35.29], [1.9, 1.43, 35.29], [0.64, 0.56, 33.09], [3.47, 5.26, 33.09], [2.05, 4.27, 30.84], [1.9, 1.44, 30.92], [0.63, 0.53, 28.8], [3.55, 5.27, 28.66], [2.11, 4.49, 26.39], [1.86, 1.53, 26.72]], "largest_force_eV_per_A": 0.041}, "notes_on_the_results": {"warnings": ["Alone, the slab of SrAl₄O₇ has states deep in its gap, as a face that isn't fully reconstructed does. Its bare levels, the dipole and the work may therefore be far from a real surface's, and so may the line-up where the crystals hardly bond.", "r²SCAN inverts InGaSb₂'s bands, at least with spin–orbit coupling, so its shifts are those of its p and s levels at Γ, which were told apart once beforehand. Its edges are less sure for that."]}, "run_times": ["structure search with the learned potential PET-MAD and D3 (124 atoms): 488 s on 16 vCPUs (AMD EPYC).", "r²SCAN+rVV10 potentials and edges of a bulk crystal in our DFT code, 2 runs (4 to 24 atoms): 4 to 6 s each on 16 vCPUs (AMD EPYC).", "HSE06 band edges of a bulk crystal in our DFT code, 2 runs (4 to 24 atoms): 6 to 15 s each on 16 vCPUs (AMD EPYC).", "r²SCAN+rVV10 relaxation of a slab in our DFT code, 5 runs (40 to 124 atoms): 33 to 179 s each on 16 vCPUs (AMD EPYC, Intel Xeon).", "r²SCAN+rVV10 single point of a slab in our DFT code, 5 runs (40 to 124 atoms): 31 to 391 s each on 16 vCPUs (AMD EPYC, Intel Xeon)."]}